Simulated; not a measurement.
{"step": "SiHCl2* → SiCl2* + H*", "face": "tetragonal WSi₂(112)", "method": "r²SCAN+rVV10 single points in two plane-wave PAW programs, our DFT code and VASP 6.6.1 (at 600 eV, mostly on its GW or hard potentials, with real-space projectors and from a rough start in RPBE), on a saddle and the minima on its two sides, as rev-vdW-DF2 made them from a learned potential's path. They share the slab of 84 atoms, the k-mesh and the smearing. Both values are without spin, so that they can be compared. rev-vdW-DF2 found no moment at the saddle, though r²SCAN may have a lower, magnetic state. The minima needn't be the lowest states of the reactants and products, and a star marks what is adsorbed. This tests the programs, and says nothing of the functional's own error.", "bonded": {"before": "Si to 1 Si", "top": "Si to 2 Si; H to 1 Si", "after": "Si to 2 Si; H to 1 Si"}, "top_above_the_minimum_before_it_eV": {"our DFT code": 0.581, "VASP": 0.589, "difference": "0.008 eV, 1.4% of their mean size"}, "top_above_the_minimum_after_it_eV": {"our DFT code": 0.835, "VASP": 0.841, "difference": "0.006 eV, 0.7% of their mean size"}, "run_times": ["r²SCAN+rVV10 single point on a slab in our DFT code, with a search for lower electronic states, 3 runs (88 atoms): 112 to 126 s each on 16 vCPUs (AMD EPYC)."]}